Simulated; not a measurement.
{"material": "Cmme Pb₂OClF(111) on Fm-3m Li₃Sb(111)", "family": "junctions of semiconductors and insulators", "design": {"substrate": "Li3Sb", "film": "Pb2OClF", "fit": 1}, "method": "One abrupt interface between two stoichiometric slabs in vacuum, at 0 K, with the film strained to the substrate. Indices are on the axes of each space group's standard setting. Each crystal was relaxed beforehand in r²SCAN+rVV10 in VASP. The learned potential PET-MAD ranked its faces and endings, and with D3 chose the arrangement, and but for magnetic metals and some other magnets set the film's thinning and inner displacements and each slab's far face, which DFT holds as they are. r²SCAN+rVV10 in our DFT code (PAW, 480 eV, dipole correction) relaxed up to 6 Å on each side of the interface, and the same atoms of each slab alone, for up to three pairs of endings. The values are those of the pair with the highest work of separation less the cost of its two cuts, which is the potential's less what the bare slabs gain in DFT. Band edges are those of the unstrained bulk crystals in HSE06, plus any spin–orbit shift from r²SCAN in VASP, lined up by the atoms' potentials in each slab's middle, and followed to the interface along any field there.", "check_against_measurements": {"summary": "The valence offsets were compared with published measurements on 103 pairs, whatever face was measured, and the conduction offsets on 40, many of them derived from measured gaps. They were 0.91 and 0.93 eV off (root mean square). Half of the valence offsets were within 0.38 eV, but 19 missed by over 1 eV, and the worst by 3.9 eV. Sorted afterwards, those with a face that is said to be made neutral by a partly filled plane, or with a warning of a field, did no better than predicting no change, and those with a gap of over 6 eV were about 1.2 eV off. The work and the dipole are unchecked. About a fifth of the library was added after this comparison: most of its magnets, ordered alloys and semimetals, every crystal of over 24 atoms, and those with Pr, Nd or a noble gas.", "properties": {"valence offset": {"bar": "missed, with a mean error in a change of 0.92 eV, against a bar of 0.35 and 1.76 for predicting no change", "least_change_taken_as_resolved": "0.95 eV"}, "conduction offset": {"bar": "missed, with a mean error in a change of 0.70 eV, against a bar of 0.35 and 1.42 for predicting no change", "least_change_taken_as_resolved": "0.95 eV"}}}, "known_limit": "Our DFT code often warns that a k-mesh, which is shifted off Γ, lacks the crystal's symmetry. For 107 bulk crystals with that warning, the HSE06 gaps were within 0.1 eV of VASP's. Its effect on the slabs is untested.", "warnings": ["Nothing tests how far the two crystals would react in time, or whether this interface could be grown. Other faces, endings or oxygen contents can give very different values."], "caution": "Some of these results are doubtful; see the notes after them.", "substrate": {"formula": "Li3Sb", "space_group": "Fm-3m", "lattice_lengths_A": [6.526, 6.526, 6.526], "face": "(111)", "cells_in_the_ending": 2, "outer_planes_before_relaxing": "Li, Li₂ at 0.9 Å, Sb₂ at 1.9 Å, Li₂ at 2.8 Å", "on_the_relaxed_bare_face": "each element's outermost atom lies at a depth of 0.0 Å for Li and 1.2 Å for Sb", "hse06_gap_eV": 1.03, "r2scan_rvv10_gap_without_spin_orbit_coupling_eV": 1.08, "spin_orbit_coupling_included": true, "bare_ionisation_energy_eV": 3.14, "bare_electron_affinity_eV": 2.12}, "film": {"formula": "Pb2OClF", "space_group": "Cmme", "lattice_lengths_A": [5.727, 12.467, 5.735], "face": "(111)", "cells_in_the_ending": 1, "outer_planes_before_relaxing": "Pb₂, OF at 0.5 Å, Cl₂ at 1.5 Å, PbOF at 2.5 Å", "on_the_relaxed_bare_face": "each element's outermost atom lies at a depth of 0.0 Å for Pb, 0.3 Å for O, 0.3 Å for F and 1.1 Å for Cl", "note": "The lattice lengths are the unstrained crystal's, and the bare levels the strained film's.", "hse06_gap_eV": 3.34, "r2scan_rvv10_gap_without_spin_orbit_coupling_eV": 2.87, "spin_orbit_coupling_included": true, "bare_ionisation_energy_eV": 5.9, "bare_electron_affinity_eV": 2.57}, "fit": "2 cells of Pb₂OClF(111) on 6 of Li₃Sb(111), with [11-2] along [10-1], in 110.6 Å² and 244 atoms; the film is strained by +3.4% and +0.7% in the plane and −2.0% along its normal", "values": {"valence_offset_eV": -3.4, "conduction_offset_eV": -1.09, "work_of_separation_J_per_m2": 0.94, "shortest_distance_across_A": 1.76, "interface_dipole_eV": -0.64, "alignment": "a broken gap (type III), with the lower conduction edge in Pb₂OClF and the higher valence edge in Li₃Sb"}, "standard_errors": {"valence_offset_eV": 0.2, "conduction_offset_eV": 0.2, "interface_dipole_eV": 0.2}, "definitions": {"valence_offset_eV": "The film's valence edge less the substrate's.", "conduction_offset_eV": "The film's conduction edge less the substrate's.", "work_of_separation_J_per_m2": "The energy to part the interface into two relaxed slabs, with the film still strained.", "shortest_distance_across_A": "The shortest distance between an atom of the substrate and one of the film.", "interface_dipole_eV": "How far joining raises the film's levels against the substrate's, from where a common vacuum level puts them.", "standard_errors": "Rough allowances for tied endings, a field in a slab, charge in r²SCAN's bands or a semimetal's gap on the k-mesh. They aren't statistical, and leave out the method's own error."}, "search": ["the learned potential PET-MAD, with D3's dispersion, relaxed 32 placings of 2 pairs of endings, and has a work of separation of 1.12 J/m² for this one", "Li₃Sb(111) is made neutral by a partly filled outer plane, and ends, before relaxing and in 2 cells of its face, in Li, Li₂ at 0.9 Å, Sb₂ at 1.9 Å, Li₂ at 2.8 Å", "Pb₂OClF ends, before relaxing and in one cell of its face, in Pb₂, OF at 0.5 Å, Cl₂ at 1.5 Å, PbOF at 2.5 Å"], "other_endings": ["in the same DFT with Pb₂OClF ending in Cl, PbOF at 1.0 Å, Pb at 1.4 Å, Pb₂ at 2.4 Å (the cut goes through a plane of Cl₂, and leaves it partly filled, with Cl), which ranks 0.08 J/m² behind: valence offset −3.23 eV, conduction offset −0.93 eV, dipole +0.67 eV and work of separation 0.87 J/m², with a bare ionisation energy of 7.05 eV for Pb₂OClF and F–Li nearest across (its joined cell's furthest atom, of F, moved 2.99 Å; less sure, for a rearranged joined cell and the start of a reaction or of mixing)"], "bonding": "shortest distance across 1.76 Å (F–Li, the film's atom first); contacts within 1.17 times their covalent radii and 0.7 Å of both atoms' shortest: F–Li 4.5 per nm² at 1.76–1.83 Å, O–Li 2.7 per nm² at 1.89–2.03 Å, Cl–Li 4.5 per nm² at 2.24–2.54 Å, Pb–Sb 4.5 per nm² at 2.98–3.11 Å", "structure": {"cell_A": [[-9.229, 0.0, 0.0], [-2.307, -11.988, 0.0], [0.0, 0.0, 53.76]], "symbols": "Li Li Li Sb Sb Li Li Li Li Li Li Sb Sb Li Li Li Li Li Li Sb Sb Li Li Li Li Li Li Sb Sb Li Li Li Li Li Li Sb Sb Li Li Li Li Li Li Sb Sb Li Li Li Li Li Li Sb Sb Li Li Li Li Li Li Sb Sb Li Li Li Li Li Li Sb Sb Li Li Li Li Li Li Sb Sb Li Li Li Li Li Li Sb Sb Li Li Li Li Li Li Sb Sb Li Li Li Li Li Li Sb Sb Li Li Li Li Li Li Sb Sb Li Li Li Li Li Li Sb Sb Li Li Li Li Li Li Sb Sb Li Li Li Li Li Li Sb Sb Li Li Li Li Li Li Sb Sb Li Li Li Pb Pb O F Cl Cl O F Pb Pb Pb Pb O F Cl Cl O F Pb Pb Pb Pb O F Cl Cl O F Pb Pb Pb Pb O F Cl Cl O F Pb Pb Pb Pb O F Cl Cl O F Pb Pb Pb Pb O F Cl Cl O F Pb Pb Pb Pb O F Cl Cl O F Pb Pb Pb Pb O F Cl Cl O F Pb Pb Pb Pb O F Cl Cl O F Pb Pb Pb Pb O F Cl Cl O F Pb Pb", "substrate_atoms": 144, "positions_from_the_learned_potential_A": [[-4.63, -8.01, 6.52], [-2.16, -6.58, 6.95], [-7.1, -6.77, 7.06], [-6.87, -9.3, 7.94], [-2.38, -9.37, 7.68], [-4.6, -7.99, 8.96], [-9.27, -8.02, 8.56], [-9.12, -10.61, 9.82], [-7.02, -6.72, 9.76], [-6.9, -9.31, 10.72], [-2.32, -9.34, 10.63], [-4.61, -7.99, 11.63], [-9.23, -7.99, 11.63], [-9.23, -10.66, 12.57], [-6.92, -6.66, 12.57], [-9.23, -5.33, 13.52], [-2.31, -9.32, 13.52], [-4.61, -7.99, 14.46], [-9.23, -7.99, 14.46], [-9.23, -10.66, 15.4], [-6.92, -6.66, 15.4], [-9.23, -5.33, 16.34], [-2.31, -9.32, 16.34], [-4.61, -7.99, 17.28], [-9.23, -7.99, 17.28], [-9.23, -10.66, 18.23], [-6.92, -6.66, 18.23], [-9.23, -5.33, 19.17], [-2.31, -9.32, 19.17], [-4.61, -7.99, 20.11], [-9.23, -7.99, 20.11], [-2.31, -6.66, 21.05], [-6.92, -6.66, 21.05], [-9.23, -5.33, 21.99], [-2.31, -9.32, 21.99], [-4.6, -7.95, 22.91], [-9.25, -8.03, 22.78], [-2.25, -6.63, 23.82], [-6.98, -6.64, 23.74], [-9.19, -5.31, 25.44], [-2.31, -9.42, 24.81], [-4.51, -7.96, 25.86], [-9.27, -8.01, 25.41], [-2.19, -6.7, 26.65], [-6.85, -6.53, 26.44], [-2.37, -4.23, 27.98], [-2.36, -9.57, 27.64], [-8.78, -8.02, 27.81], [-0.01, -0.01, 6.52], [-9.08, -10.58, 6.95], [-4.79, -10.76, 7.06], [-2.26, -1.31, 7.94], [-7.0, -1.38, 7.68], [-11.53, -11.98, 8.96], [-4.65, -0.03, 8.56], [-4.51, -2.62, 9.82], [-4.71, -10.72, 9.76], [-2.28, -1.32, 10.72], [-6.93, -1.35, 10.63], [-2.31, -11.99, 11.63], [-4.61, 0.0, 11.63], [-4.61, -2.66, 12.57], [-4.61, -10.66, 12.57], [-6.92, -9.32, 13.52], [-6.92, -1.33, 13.52], [-2.31, -11.99, 14.46], [-4.61, 0.0, 14.46], [-4.61, -2.66, 15.4], [-4.61, -10.66, 15.4], [-6.92, -9.32, 16.34], [-6.92, -1.33, 16.34], [-2.31, -11.99, 17.28], [-4.61, 0.0, 17.28], [-4.61, -2.66, 18.23], [-4.61, -10.66, 18.23], [-6.92, -9.32, 19.17], [-6.92, -1.33, 19.17], [-2.31, -11.99, 20.11], [-4.61, 0.0, 20.11], [-9.23, -10.66, 21.05], [-4.61, -10.66, 21.05], [-6.92, -9.32, 21.99], [-6.92, -1.33, 21.99], [-2.36, -11.98, 22.91], [-4.58, -0.01, 22.85], [-9.18, -10.77, 23.86], [-4.68, -10.58, 23.74], [-6.92, -9.3, 25.43], [-6.92, -1.31, 26.31], [-9.23, -0.03, 25.78], [-4.66, -0.01, 25.75], [-9.26, -10.59, 26.61], [-4.63, -10.64, 26.45], [-6.29, -7.66, 28.79], [-10.42, -11.33, 29.27], [-7.78, -10.17, 28.82], [-6.94, -4.01, 6.52], [-4.47, -2.59, 6.95], [-9.4, -2.77, 7.06], [-9.18, -5.3, 7.94], [-4.69, -5.37, 7.68], [-6.91, -3.99, 8.96], [-2.35, -4.03, 8.56], [-2.2, -6.62, 9.82], [-9.32, -2.72, 9.76], [-9.21, -5.32, 10.72], [-4.63, -5.34, 10.63], [-6.92, -4.0, 11.63], [-2.31, -4.0, 11.63], [-2.31, -6.66, 12.57], [-9.23, -2.66, 12.57], [-2.31, -1.33, 13.52], [-4.61, -5.33, 13.52], [-6.92, -4.0, 14.46], [-2.31, -4.0, 14.46], [-2.31, -6.66, 15.4], [-9.23, -2.66, 15.4], [-2.31, -1.33, 16.34], [-4.61, -5.33, 16.34], [-6.92, -4.0, 17.28], [-2.31, -4.0, 17.28], [-2.31, -6.66, 18.23], [-9.23, -2.66, 18.23], [-2.31, -1.33, 19.17], [-4.61, -5.33, 19.17], [-6.92, -4.0, 20.11], [-2.31, -4.0, 20.11], [-4.61, -2.66, 21.05], [-9.23, -2.66, 21.05], [-2.31, -1.33, 21.99], [-4.61, -5.33, 21.99], [-6.93, -4.01, 22.82], [-2.31, -3.96, 22.84], [-4.73, -2.63, 23.8], [-9.14, -2.66, 23.9], [-2.45, -1.22, 24.68], [-4.57, -5.32, 25.02], [-6.87, -3.91, 25.62], [-2.24, -3.95, 25.49], [-4.46, -2.73, 26.53], [-9.27, -2.73, 26.82], [-2.45, -1.18, 27.6], [-5.24, -4.88, 28.17], [-1.06, -2.25, 29.57], [-2.96, -4.48, 47.24], [-9.06, -1.18, 47.17], [-5.07, -4.95, 46.96], [-2.22, -2.08, 46.9], [-2.78, -7.17, 46.14], [-8.85, -4.13, 45.87], [-0.49, -0.74, 45.09], [-3.31, -3.8, 45.09], [-2.39, -10.44, 44.91], [-2.68, -1.34, 44.67], [-8.49, -2.08, 43.59], [-1.86, -4.95, 43.4], [-1.47, -2.65, 43.16], [-4.36, -5.62, 43.19], [-8.18, -5.15, 42.28], [-1.55, -8.01, 42.1], [-2.48, -4.55, 41.24], [-8.85, -1.54, 41.22], [-2.05, -2.29, 40.92], [-4.69, -5.12, 40.75], [-1.22, -5.92, 39.86], [-3.87, -8.75, 39.68], [-3.43, -6.49, 39.36], [-9.75, -3.51, 39.38], [-4.35, -3.01, 38.51], [-3.5, -11.87, 38.32], [-4.43, -8.4, 37.46], [-1.57, -5.39, 37.44], [-3.99, -6.14, 37.15], [-0.86, -2.98, 36.97], [-3.17, -9.77, 36.08], [-9.27, -6.61, 35.9], [-8.83, -4.35, 35.59], [-2.47, -7.36, 35.6], [-0.53, -0.87, 34.73], [-3.15, -3.67, 34.31], [-9.84, -6.23, 33.71], [-3.57, -9.13, 33.65], [-9.32, -3.97, 33.37], [-2.81, -6.8, 33.29], [-2.92, -1.62, 32.23], [-5.64, -4.48, 31.75], [-10.77, -8.14, 31.94], [-7.94, -5.23, 31.8], [-2.38, -4.24, 30.28], [-8.56, -1.32, 30.71], [-2.5, -9.91, 29.64], [-7.82, -8.42, 29.24], [-2.04, -7.48, 29.68], [-8.29, -4.94, 28.66], [-8.72, -10.47, 47.24], [-5.6, -7.18, 47.17], [-10.84, -10.95, 46.96], [-7.99, -8.07, 46.9], [-6.24, -1.18, 46.14], [-5.39, -10.13, 45.87], [-6.25, -6.74, 45.09], [-9.08, -9.79, 45.09], [-5.85, -4.45, 44.91], [-8.45, -7.34, 44.67], [-5.03, -8.07, 43.59], [-7.62, -10.95, 43.4], [-7.24, -8.64, 43.16], [-10.13, -11.62, 43.19], [-4.72, -11.15, 42.28], [-5.01, -2.02, 42.1], [-8.25, -10.54, 41.24], [-5.39, -7.53, 41.22], [-7.81, -8.28, 40.92], [-10.46, -11.12, 40.75], [-6.99, -11.91, 39.86], [-7.33, -2.76, 39.68], [-6.89, -0.49, 39.36], [-6.29, -9.5, 39.38], [-10.12, -9.01, 38.51], [-6.96, -5.87, 38.32], [-7.89, -2.41, 37.46], [-7.34, -11.39, 37.44], [-7.45, -0.15, 37.15], [-6.63, -8.97, 36.97], [-6.63, -3.78, 36.08], [-3.5, -0.61, 35.9], [-5.37, -10.34, 35.59], [-5.93, -1.36, 35.6], [-6.3, -6.87, 34.73], [-8.94, -9.69, 34.45], [-4.11, -0.28, 33.65], [-6.95, -3.29, 33.57], [-5.94, -10.01, 33.39], [-6.3, -0.93, 33.15], [-8.58, -7.58, 32.38], [-2.06, -10.34, 32.09], [-5.08, -2.19, 31.58], [-4.38, -11.17, 31.94], [-8.43, -10.88, 30.89], [-4.77, -7.35, 30.45], [-6.24, -4.13, 29.58], [-2.35, -0.97, 29.4], [-5.83, -1.94, 29.31], [-4.68, -10.5, 29.42]], "relaxed_positions_A": [[-4.63, -8.01, 6.52], [-2.16, -6.58, 6.95], [-7.1, -6.77, 7.06], [-6.87, -9.3, 7.94], [-2.38, -9.37, 7.68], [-4.6, -7.99, 8.96], [-9.27, -8.02, 8.56], [-9.12, -10.61, 9.82], [-7.02, -6.72, 9.76], [-6.9, -9.31, 10.72], [-2.32, -9.34, 10.63], [-4.61, -7.99, 11.63], [-9.23, -7.99, 11.63], [-9.23, -10.66, 12.57], [-6.92, -6.66, 12.57], [-9.23, -5.33, 13.52], [-2.31, -9.32, 13.52], [-4.61, -7.99, 14.46], [-9.23, -7.99, 14.46], [-9.23, -10.66, 15.4], [-6.92, -6.66, 15.4], [-9.23, -5.33, 16.34], [-2.31, -9.32, 16.34], [-4.61, -7.99, 17.28], [-9.23, -7.99, 17.28], [-9.23, -10.66, 18.23], [-6.92, -6.66, 18.23], [-9.23, -5.33, 19.17], [-2.31, -9.32, 19.17], [-4.61, -7.99, 20.11], [-9.23, -7.99, 20.11], [-2.31, -6.66, 21.05], [-6.92, -6.66, 21.05], [-9.23, -5.33, 21.99], [-2.31, -9.32, 21.99], [-4.59, -7.95, 22.97], [-9.25, -8.02, 22.85], [-2.26, -6.64, 23.84], [-6.96, -6.68, 23.75], [-9.12, -5.3, 25.08], [-2.35, -9.44, 24.73], [-4.5, -7.94, 25.89], [-9.28, -8.05, 25.48], [-2.15, -6.69, 26.74], [-6.87, -6.56, 26.48], [-2.37, -4.21, 28.07], [-2.34, -9.59, 27.71], [-8.78, -8.05, 27.86], [-0.01, -0.01, 6.52], [-9.08, -10.58, 6.95], [-4.79, -10.76, 7.06], [-2.26, -1.31, 7.94], [-7.0, -1.38, 7.68], [-11.53, -11.98, 8.96], [-4.65, -0.03, 8.56], [-4.51, -2.62, 9.82], [-4.71, -10.72, 9.76], [-2.28, -1.32, 10.72], [-6.93, -1.35, 10.63], [-2.31, -11.99, 11.63], [-4.61, 0.0, 11.63], [-4.61, -2.66, 12.57], [-4.61, -10.66, 12.57], [-6.92, -9.32, 13.52], [-6.92, -1.33, 13.52], [-2.31, -11.99, 14.46], [-4.61, 0.0, 14.46], [-4.61, -2.66, 15.4], [-4.61, -10.66, 15.4], [-6.92, -9.32, 16.34], [-6.92, -1.33, 16.34], [-2.31, -11.99, 17.28], [-4.61, 0.0, 17.28], [-4.61, -2.66, 18.23], [-4.61, -10.66, 18.23], [-6.92, -9.32, 19.17], [-6.92, -1.33, 19.17], [-2.31, -11.99, 20.11], [-4.61, 0.0, 20.11], [-9.23, -10.66, 21.05], [-4.61, -10.66, 21.05], [-6.92, -9.32, 21.99], [-6.92, -1.33, 21.99], [-2.36, -11.98, 22.96], [-4.58, 0.0, 22.9], [-9.18, -10.79, 23.9], [-4.68, -10.58, 23.76], [-6.91, -9.32, 25.34], [-6.89, -1.31, 26.21], [-9.23, 0.01, 25.82], [-4.61, -0.0, 25.79], [-9.24, -10.62, 26.69], [-4.61, -10.62, 26.52], [-6.3, -7.65, 28.86], [-10.5, -11.41, 29.27], [-7.77, -10.16, 28.92], [-6.94, -4.01, 6.52], [-4.47, -2.59, 6.95], [-9.4, -2.77, 7.06], [-9.18, -5.3, 7.94], [-4.69, -5.37, 7.68], [-6.91, -3.99, 8.96], [-2.35, -4.03, 8.56], [-2.2, -6.62, 9.82], [-9.32, -2.72, 9.76], [-9.21, -5.32, 10.72], [-4.63, -5.34, 10.63], [-6.92, -4.0, 11.63], [-2.31, -4.0, 11.63], [-2.31, -6.66, 12.57], [-9.23, -2.66, 12.57], [-2.31, -1.33, 13.52], [-4.61, -5.33, 13.52], [-6.92, -4.0, 14.46], [-2.31, -4.0, 14.46], [-2.31, -6.66, 15.4], [-9.23, -2.66, 15.4], [-2.31, -1.33, 16.34], [-4.61, -5.33, 16.34], [-6.92, -4.0, 17.28], [-2.31, -4.0, 17.28], [-2.31, -6.66, 18.23], [-9.23, -2.66, 18.23], [-2.31, -1.33, 19.17], [-4.61, -5.33, 19.17], [-6.92, -4.0, 20.11], [-2.31, -4.0, 20.11], [-4.61, -2.66, 21.05], [-9.23, -2.66, 21.05], [-2.31, -1.33, 21.99], [-4.61, -5.33, 21.99], [-6.93, -4.02, 22.89], [-2.3, -3.97, 22.92], [-4.73, -2.6, 23.82], [-9.12, -2.62, 23.92], [-2.41, -1.23, 24.63], [-4.65, -5.29, 24.84], [-6.86, -3.93, 25.7], [-2.21, -3.95, 25.58], [-4.44, -2.74, 26.6], [-9.23, -2.7, 26.92], [-2.43, -1.16, 27.66], [-5.25, -4.92, 28.15], [-1.05, -2.23, 29.63], [-2.95, -4.47, 47.18], [-9.06, -1.18, 47.12], [-5.07, -4.94, 46.91], [-2.22, -2.07, 46.85], [-2.78, -7.16, 46.09], [-8.84, -4.12, 45.81], [-0.48, -0.73, 45.03], [-3.31, -3.79, 45.03], [-2.38, -10.43, 44.86], [-2.67, -1.34, 44.61], [-8.48, -2.07, 43.54], [-1.85, -4.95, 43.35], [-1.46, -2.64, 43.1], [-4.35, -5.61, 43.13], [-8.17, -5.15, 42.23], [-1.55, -8.01, 42.05], [-2.48, -4.54, 41.19], [-8.85, -1.53, 41.16], [-2.04, -2.28, 40.87], [-4.68, -5.11, 40.69], [-1.22, -5.91, 39.8], [-3.86, -8.74, 39.62], [-3.42, -6.48, 39.31], [-9.75, -3.5, 39.33], [-4.35, -3.01, 38.45], [-3.49, -11.86, 38.27], [-4.42, -8.39, 37.41], [-1.56, -5.38, 37.39], [-3.98, -6.13, 37.09], [-0.86, -2.97, 36.91], [-3.16, -9.76, 36.03], [-9.27, -6.6, 35.85], [-8.83, -4.34, 35.53], [-2.46, -7.35, 35.55], [-0.52, -0.86, 34.67], [-3.14, -3.64, 34.4], [-9.82, -6.21, 33.68], [-3.59, -9.09, 33.68], [-9.33, -3.95, 33.31], [-2.81, -6.8, 33.24], [-2.96, -1.63, 32.22], [-5.62, -4.47, 31.72], [-10.75, -8.17, 32.02], [-7.92, -5.2, 31.84], [-2.37, -4.28, 30.4], [-8.62, -1.36, 30.85], [-2.51, -9.99, 29.7], [-7.81, -8.41, 29.32], [-2.06, -7.38, 29.66], [-8.33, -5.0, 28.68], [-8.72, -10.46, 47.18], [-5.6, -7.17, 47.12], [-10.84, -10.94, 46.91], [-7.98, -8.07, 46.85], [-6.24, -1.17, 46.09], [-5.38, -10.12, 45.81], [-6.25, -6.73, 45.03], [-9.07, -9.78, 45.03], [-5.84, -4.44, 44.86], [-8.44, -7.33, 44.61], [-5.02, -8.07, 43.54], [-7.62, -10.94, 43.35], [-7.23, -8.64, 43.1], [-10.12, -11.61, 43.13], [-4.71, -11.14, 42.23], [-5.01, -2.01, 42.05], [-8.25, -10.53, 41.19], [-5.39, -7.53, 41.16], [-7.81, -8.28, 40.87], [-10.45, -11.11, 40.69], [-6.99, -11.91, 39.8], [-7.32, -2.75, 39.62], [-6.89, -0.49, 39.31], [-6.29, -9.49, 39.33], [-10.11, -9.0, 38.45], [-6.95, -5.86, 38.27], [-7.88, -2.4, 37.41], [-7.33, -11.38, 37.39], [-7.45, -0.14, 37.09], [-6.63, -8.97, 36.91], [-6.62, -3.77, 36.03], [-3.5, -0.61, 35.85], [-5.37, -10.33, 35.53], [-5.92, -1.36, 35.55], [-6.29, -6.86, 34.67], [-8.88, -9.65, 34.49], [-4.12, -0.28, 33.64], [-6.96, -3.29, 33.59], [-5.94, -10.01, 33.33], [-6.31, -0.93, 33.1], [-8.58, -7.59, 32.34], [-2.04, -10.36, 32.08], [-5.1, -2.18, 31.58], [-4.35, -11.22, 32.04], [-8.41, -10.85, 30.97], [-4.81, -7.4, 30.55], [-6.25, -4.18, 29.57], [-2.35, -0.96, 29.48], [-5.94, -1.98, 29.21], [-4.69, -10.48, 29.5]], "largest_force_eV_per_A": 0.043}, "notes_on_the_results": {"warnings": ["Li₃Sb's bare levels, and so the dipole, are those of its partly filled plane, and may be far from a real surface's. So may the line-up, where the crystals hardly bond.", "In r²SCAN's narrower gaps the two crystals' bands overlap, so charge that passes between them may make the offsets too small.", "The joined cell has rearranged, moving an atom of Li in Li₃Sb by 2.8 Å and an atom of F in Pb₂OClF by 1.8 Å, and another search could end elsewhere.", "The crystals have begun to react or mix, and the values include that. These atoms have lost at least half of their shortest bonds to their own crystal, and are bonded to the other: 1 F of Pb₂OClF (from Pb to Li) and 1 Pb of Pb₂OClF (from F to Sb)."]}, "run_times": ["structure search with the learned potential PET-MAD and D3 (244 atoms): 711 s on 16 vCPUs (Intel Xeon).", "r²SCAN+rVV10 potentials and edges of a bulk crystal in our DFT code, 2 runs (4 to 10 atoms): 6 to 8 s each on 16 vCPUs (AMD EPYC).", "HSE06 band edges of a bulk crystal in our DFT code, 2 runs (4 to 10 atoms): 6 to 8 s each on 16 vCPUs (AMD EPYC).", "r²SCAN+rVV10 relaxation of a slab in our DFT code, 5 runs (100 to 244 atoms): 101 to 951 s each on 16 vCPUs (Intel Xeon).", "r²SCAN+rVV10 single point of a slab in our DFT code, 5 runs (100 to 244 atoms): 100 to 550 s each on 16 vCPUs (Intel Xeon)."]}